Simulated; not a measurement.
{"material": "Fddd TiGe₂(111) on R-3m CuGaO₂(01-12)", "family": "metals on semiconductors and insulators", "design": {"substrate": "CuGaO2", "film": "TiGe2", "fit": 1}, "method": "One abrupt interface between two stoichiometric slabs in vacuum, at 0 K, with the film strained to the substrate. Indices are on the axes of each space group's standard setting. Each crystal was relaxed beforehand in r²SCAN+rVV10 in VASP. The learned potential PET-MAD ranked its faces and endings, and with D3 chose the arrangement, and but for magnetic metals and some other magnets set the film's thinning and inner displacements and each slab's far face, which DFT holds as they are. r²SCAN+rVV10 in our DFT code (PAW, 480 eV, dipole correction) relaxed up to 6 Å on each side of the interface, and the same atoms of each slab alone, for up to three pairs of endings. The values are those of the pair with the highest work of separation less the cost of its two cuts, which is the potential's less what the bare slabs gain in DFT. Band edges are those of the unstrained bulk crystals in HSE06, plus any spin–orbit shift from r²SCAN in VASP, lined up by the atoms' potentials in each slab's middle, and followed to the interface along any field there.", "check_against_measurements": {"summary": "The barriers were compared with published measurements on 249 pairs, whatever face was measured and with a pair's two barriers related by its measured gap, and were 0.45 eV off for electrons and 0.53 for holes (root mean square), with the largest misses on wide gaps. Their differences between two substrates under one metal beat predicting none, though for electrons only narrowly without the gaps of over 5 eV, but those between two metals on one substrate didn't: they were 0.44 eV off against 0.38, though 70% of those measured at 0.2 eV or more had the right sign. The works were compared with those of 62 pairs, mostly from liquid drops on ceramics or glass and then raised by 28% (the median by which the solid metals' calculated surface energies exceed their liquids' measured surface tensions), and were 0.76 J/m² too high on average, most of all on nitrides, SiC and diamond, and their differences were worse than predicting none (1.04 against 0.54 J/m²). The dipole is unchecked. Where two metals' barriers were calculated to differ by 0.65 eV or more, the measured difference was typically a third of that, so a ranking of metals is the calculation's, and may not hold in real contacts. The 25 electron barriers that were calculated at 0.6 eV or less, with 1.5 eV or more for holes, were 0.5 eV too low on average. About a fifth of the library was added after this comparison: most of its magnets, ordered alloys and semimetals, every crystal of over 24 atoms, and those with Pr, Nd or a noble gas. Eleven electron barriers with those metals, seven of them Cr's, were then 0.77 eV off, or 0.43 without Cr on BN, which was 2.2 eV too low. Three more were stopped unfinished.", "properties": {"electron barrier": {"bar": "missed, with an error in a change of substrate of 0.63 eV, against a bar of 0.40 and 1.31 for predicting no change", "least_change_taken_as_resolved": "0.65 eV"}, "hole barrier": {"bar": "missed, with an error in a change of substrate of 0.80 eV, against a bar of 0.40 and 1.71 for predicting no change", "least_change_taken_as_resolved": "0.8 eV"}}, "failed": {"a barrier's change between two metals on one substrate": "an error of 0.44 eV, against a bar of 0.40 and 0.38 for predicting no change", "work of separation": "an error in a change of 1.04 J/m², against a bar of 0.45 and 0.54 for predicting no change"}}, "known_limit": "Against measurements of liquid metals on crystals with a gap, this method's works of separation did worse than predicting no change. They are those of ideal, clean faces, and can be many times the measured ones, above all on diamond, SiC and nitrides. Our DFT code often warns that a k-mesh, which is shifted off Γ, lacks the crystal's symmetry. For 107 bulk crystals with that warning, the HSE06 gaps were within 0.1 eV of VASP's. Its effect on the slabs is untested.", "warnings": ["Nothing tests how far the two crystals would react in time, or whether this interface could be grown. Other faces, endings or oxygen contents can give very different values."], "substrate": {"formula": "CuGaO2", "space_group": "R-3m", "lattice_lengths_A": [2.96, 2.96, 17.18], "face": "(01-12)", "cells_in_the_ending": 1, "outer_planes_before_relaxing": "O, CuGa at 0.5 Å, O at 1.1 Å, O at 2.5 Å", "on_the_relaxed_bare_face": "each element's outermost atom lies at a depth of 0.0 Å for O, 0.6 Å for Cu and 0.6 Å for Ga", "hse06_gap_eV": 2.44, "r2scan_rvv10_gap_without_spin_orbit_coupling_eV": 1.27, "spin_orbit_coupling_included": true, "bare_ionisation_energy_eV": 5.92, "bare_electron_affinity_eV": 3.48}, "film": {"formula": "TiGe2", "space_group": "Fddd", "lattice_lengths_A": [5.016, 8.589, 8.74], "face": "(111)", "cells_in_the_ending": 1, "outer_planes_before_relaxing": "Ge, Ge at 1.0 Å, Ti at 1.3 Å, Ti at 2.3 Å", "on_the_relaxed_bare_face": "each element's outermost atom lies at a depth of 0.0 Å for Ge and 1.1 Å for Ti", "note": "The lattice lengths are the unstrained crystal's, and the bare levels the strained film's.", "bare_work_function_eV": 4.45}, "fit": "3 cells of TiGe₂(111) on 4 of CuGaO₂(01-12), with [01-1] along [2-1-10], in 70.8 Å² and 198 atoms; the film is strained by +0.8% and −3.5% in the plane and +1.3% along its normal", "values": {"electron_barrier_eV": 0.86, "hole_barrier_eV": 1.58, "work_of_separation_J_per_m2": 0.62, "shortest_distance_across_A": 2.2, "interface_dipole_eV": 0.11}, "standard_errors": {}, "definitions": {"electron_barrier_eV": "The substrate's conduction edge less the Fermi level.", "hole_barrier_eV": "The Fermi level less the substrate's valence edge.", "work_of_separation_J_per_m2": "The energy to part the interface into two relaxed slabs, with the film still strained.", "shortest_distance_across_A": "The shortest distance between an atom of the substrate and one of the film.", "interface_dipole_eV": "How far joining raises the film's levels against the substrate's, from where a common vacuum level puts them."}, "search": ["the learned potential PET-MAD, with D3's dispersion, relaxed 32 placings, and has a work of separation of 0.67 J/m² for this one", "CuGaO₂ ends, before relaxing and in one cell of its face, in O, CuGa at 0.5 Å, O at 1.1 Å, O at 2.5 Å", "TiGe₂ ends, before relaxing and in one cell of its face, in Ge, Ge at 1.0 Å, Ti at 1.3 Å, Ti at 2.3 Å"], "other_endings": [], "bonding": "shortest distance across 2.20 Å (Ge–O, the film's atom first); contacts within 1.17 times their covalent radii and 0.7 Å of both atoms' shortest: Ti–O 1.4 per nm² at 2.39 Å, Ge–Cu 2.8 per nm² at 2.57–2.80 Å, Ge–Ga 1.4 per nm² at 2.60 Å", "structure": {"cell_A": [[-5.92, 0.0, 0.0], [-2.96, -11.953, 0.0], [0.0, 0.0, 48.0]], "symbols": "O Cu Ga O O Cu Ga O O Cu Ga O O Cu Ga O O Cu Ga O O Cu Ga O O Cu Ga O O Cu Ga O O Cu Ga O O Cu Ga O O Cu Ga O O Cu Ga O O Cu Ga O O Cu Ga O O Cu Ga O O Cu Ga O O Cu Ga O O Cu Ga O O Cu Ga O O Cu Ga O O Cu Ga O O Cu Ga O O Cu Ga O O Cu Ga O O Cu Ga O O Cu Ga O O Cu Ga O O Cu Ga O O Cu Ga O O Cu Ga O O Cu Ga O O Cu Ga O O Cu Ga O O Cu Ga O O Cu Ga O O Cu Ga O Ge Ge Ti Ti Ge Ge Ge Ge Ti Ti Ge Ge Ge Ge Ti Ti Ge Ge Ge Ge Ti Ti Ge Ge Ge Ge Ti Ti Ge Ge Ge Ge Ti Ti Ge Ge Ge Ge Ti Ti Ge Ge Ge Ge Ti Ti Ge Ge Ge Ge Ti Ti Ge Ge", "substrate_atoms": 144, "positions_from_the_learned_potential_A": [[-5.92, -4.12, 7.33], [-5.92, -5.89, 7.9], [-4.44, -3.11, 7.91], [-2.96, -1.75, 8.28], [-4.44, -3.36, 9.83], [-4.44, -5.14, 10.33], [-5.92, -2.13, 10.26], [-4.44, -0.94, 10.8], [-5.92, -2.62, 12.2], [-5.92, -4.4, 12.73], [-4.44, -1.41, 12.73], [-2.96, -0.2, 13.26], [-4.44, -1.89, 14.66], [-4.44, -3.67, 15.19], [-5.92, -0.68, 15.19], [-4.44, -5.44, 15.72], [-5.92, -1.16, 17.12], [-5.92, -2.93, 17.64], [-4.44, -5.92, 17.64], [-2.96, -4.71, 18.17], [-4.44, -0.43, 19.57], [-4.44, -2.2, 20.1], [-5.92, -5.19, 20.1], [-4.44, -3.97, 20.63], [-5.92, -5.67, 22.03], [-5.92, -1.47, 22.56], [-4.44, -4.45, 22.56], [-2.97, -3.24, 23.09], [-4.46, -4.91, 24.48], [-4.45, -0.74, 25.0], [-5.95, -3.69, 25.03], [-4.48, -2.49, 25.55], [-5.94, -4.13, 26.97], [-5.9, -5.93, 27.3], [-4.49, -2.88, 27.54], [-3.03, -1.73, 27.91], [-2.96, -4.12, 7.33], [-2.96, -5.89, 7.9], [-1.48, -3.11, 7.91], [-5.92, -1.75, 8.28], [-1.48, -3.36, 9.83], [-1.48, -5.14, 10.33], [-2.96, -2.13, 10.26], [-1.48, -0.94, 10.8], [-2.96, -2.62, 12.2], [-2.96, -4.4, 12.73], [-1.48, -1.41, 12.73], [-5.92, -0.2, 13.26], [-1.48, -1.89, 14.66], [-1.48, -3.67, 15.19], [-2.96, -0.68, 15.19], [-1.48, -5.44, 15.72], [-2.96, -1.16, 17.12], [-2.96, -2.93, 17.64], [-1.48, -5.92, 17.64], [-5.92, -4.71, 18.17], [-1.48, -0.43, 19.57], [-1.48, -2.2, 20.1], [-2.96, -5.19, 20.1], [-1.48, -3.97, 20.63], [-2.96, -5.67, 22.03], [-2.96, -1.47, 22.56], [-1.48, -4.45, 22.56], [-5.93, -3.24, 23.09], [-1.49, -4.92, 24.49], [-1.49, -0.74, 25.02], [-2.99, -3.7, 25.04], [-1.51, -2.5, 25.56], [-3.03, -4.18, 26.95], [-2.92, -5.95, 27.51], [-1.57, -2.89, 27.52], [-6.02, -1.8, 28.18], [-5.92, -10.1, 7.33], [-5.92, -11.87, 7.9], [-4.44, -9.09, 7.91], [-2.96, -7.72, 8.28], [-4.44, -9.34, 9.83], [-4.44, -11.11, 10.33], [-5.92, -8.1, 10.26], [-4.44, -6.92, 10.8], [-5.92, -8.6, 12.2], [-5.92, -10.37, 12.73], [-4.44, -7.39, 12.73], [-2.96, -6.17, 13.26], [-4.44, -7.87, 14.66], [-4.44, -9.64, 15.19], [-5.92, -6.65, 15.19], [-4.44, -11.42, 15.72], [-5.92, -7.13, 17.12], [-5.92, -8.91, 17.64], [-4.44, -11.9, 17.64], [-2.96, -10.68, 18.17], [-4.44, -6.4, 19.57], [-4.44, -8.18, 20.1], [-5.92, -11.16, 20.1], [-4.44, -9.95, 20.63], [-5.92, -11.64, 22.03], [-5.92, -7.44, 22.56], [-4.44, -10.43, 22.56], [-2.95, -9.23, 23.08], [-4.43, -10.92, 24.49], [-4.44, -6.7, 24.93], [-5.9, -9.71, 24.98], [-4.4, -8.49, 25.43], [-5.88, -10.1, 26.99], [-5.95, -11.91, 27.48], [-4.35, -8.83, 27.31], [-2.89, -7.77, 27.91], [-2.96, -10.1, 7.33], [-2.96, -11.87, 7.9], [-7.4, -9.09, 7.91], [-5.92, -7.72, 8.28], [-7.4, -9.34, 9.83], [-7.4, -11.11, 10.33], [-2.96, -8.1, 10.26], [-7.4, -6.92, 10.8], [-2.96, -8.6, 12.2], [-2.96, -10.37, 12.73], [-7.4, -7.39, 12.73], [-5.92, -6.17, 13.26], [-7.4, -7.87, 14.66], [-7.4, -9.64, 15.19], [-2.96, -6.65, 15.19], [-7.4, -11.42, 15.72], [-2.96, -7.13, 17.12], [-2.96, -8.91, 17.64], [-7.4, -11.9, 17.64], [-5.92, -10.68, 18.17], [-7.4, -6.4, 19.57], [-7.4, -8.18, 20.1], [-2.96, -11.16, 20.1], [-7.4, -9.95, 20.63], [-2.96, -11.64, 22.03], [-2.96, -7.44, 22.56], [-7.4, -10.43, 22.56], [-5.91, -9.23, 23.08], [-7.38, -10.92, 24.49], [-7.38, -6.7, 24.96], [-2.93, -9.73, 24.98], [-7.37, -8.49, 25.47], [-2.93, -10.15, 26.95], [-3.01, -11.95, 27.56], [-7.34, -8.83, 27.38], [-5.82, -7.69, 27.83], [-4.47, -5.03, 40.67], [-1.94, -5.17, 40.07], [-3.08, -2.86, 39.57], [-6.09, -3.57, 38.73], [-4.08, -5.17, 38.21], [-4.18, -1.97, 37.42], [-2.13, -3.53, 37.02], [-5.14, -4.35, 36.02], [-3.15, -5.97, 35.71], [-3.2, -2.82, 34.71], [-1.22, -4.41, 34.37], [-4.19, -5.2, 33.45], [-5.11, -2.83, 32.84], [-2.24, -3.57, 32.07], [-3.22, -1.2, 31.71], [-3.29, -6.0, 30.96], [-4.35, -3.8, 30.2], [-1.64, -4.26, 29.71], [-1.51, -1.04, 40.67], [-4.9, -1.18, 40.07], [-3.08, -10.83, 39.57], [-6.09, -11.54, 38.73], [-1.12, -1.18, 38.21], [-4.18, -9.93, 37.42], [-8.05, -11.5, 37.02], [-2.18, -0.37, 36.02], [-6.11, -1.99, 35.71], [-3.18, -10.79, 34.76], [-4.2, -0.48, 34.4], [-1.25, -1.31, 33.41], [-5.12, -10.86, 33.06], [-8.19, -11.58, 32.19], [-3.27, -9.23, 31.8], [-6.09, -1.94, 30.46], [-4.35, -11.56, 30.3], [-7.57, -11.64, 29.73], [-7.43, -9.01, 40.67], [-4.9, -9.15, 40.07], [-6.04, -6.84, 39.57], [-3.13, -7.55, 38.73], [-7.04, -9.15, 38.21], [-7.14, -5.95, 37.42], [-5.09, -7.52, 37.02], [-2.18, -8.34, 36.02], [-6.11, -9.96, 35.71], [-6.15, -6.76, 34.78], [-4.19, -8.44, 34.51], [-7.18, -9.26, 33.45], [-2.19, -6.82, 33.11], [-5.21, -7.61, 32.42], [-6.17, -5.27, 31.76], [-6.15, -9.88, 30.97], [-7.44, -7.69, 30.57], [-5.01, -7.65, 29.92]], "relaxed_positions_A": [[-5.92, -4.12, 7.33], [-5.92, -5.89, 7.9], [-4.44, -3.11, 7.91], [-2.96, -1.75, 8.28], [-4.44, -3.36, 9.83], [-4.44, -5.14, 10.33], [-5.92, -2.13, 10.26], [-4.44, -0.94, 10.8], [-5.92, -2.62, 12.2], [-5.92, -4.4, 12.73], [-4.44, -1.41, 12.73], [-2.96, -0.2, 13.26], [-4.44, -1.89, 14.66], [-4.44, -3.67, 15.19], [-5.92, -0.68, 15.19], [-4.44, -5.44, 15.72], [-5.92, -1.16, 17.12], [-5.92, -2.93, 17.64], [-4.44, -5.92, 17.64], [-2.96, -4.71, 18.17], [-4.44, -0.43, 19.57], [-4.44, -2.2, 20.1], [-5.92, -5.19, 20.1], [-4.44, -3.97, 20.63], [-5.92, -5.67, 22.03], [-5.92, -1.47, 22.56], [-4.44, -4.45, 22.56], [-2.96, -3.24, 23.09], [-4.46, -4.91, 24.48], [-4.45, -0.73, 24.99], [-5.94, -3.69, 25.02], [-4.48, -2.48, 25.53], [-5.93, -4.14, 26.96], [-5.88, -5.94, 27.31], [-4.49, -2.86, 27.49], [-3.02, -1.74, 27.89], [-2.96, -4.12, 7.33], [-2.96, -5.89, 7.9], [-1.48, -3.11, 7.91], [-5.92, -1.75, 8.28], [-1.48, -3.36, 9.83], [-1.48, -5.14, 10.33], [-2.96, -2.13, 10.26], [-1.48, -0.94, 10.8], [-2.96, -2.62, 12.2], [-2.96, -4.4, 12.73], [-1.48, -1.41, 12.73], [-5.92, -0.2, 13.26], [-1.48, -1.89, 14.66], [-1.48, -3.67, 15.19], [-2.96, -0.68, 15.19], [-1.48, -5.44, 15.72], [-2.96, -1.16, 17.12], [-2.96, -2.93, 17.64], [-1.48, -5.92, 17.64], [-5.92, -4.71, 18.17], [-1.48, -0.43, 19.57], [-1.48, -2.2, 20.1], [-2.96, -5.19, 20.1], [-1.48, -3.97, 20.63], [-2.96, -5.67, 22.03], [-2.96, -1.47, 22.56], [-1.48, -4.45, 22.56], [-5.93, -3.24, 23.08], [-1.49, -4.92, 24.49], [-1.49, -0.73, 25.02], [-2.98, -3.7, 25.03], [-1.5, -2.5, 25.55], [-3.03, -4.19, 26.94], [-2.93, -5.98, 27.43], [-1.56, -2.89, 27.51], [-6.0, -1.8, 28.14], [-5.92, -10.1, 7.33], [-5.92, -11.87, 7.9], [-4.44, -9.09, 7.91], [-2.96, -7.72, 8.28], [-4.44, -9.34, 9.83], [-4.44, -11.11, 10.33], [-5.92, -8.1, 10.26], [-4.44, -6.92, 10.8], [-5.92, -8.6, 12.2], [-5.92, -10.37, 12.73], [-4.44, -7.39, 12.73], [-2.96, -6.17, 13.26], [-4.44, -7.87, 14.66], [-4.44, -9.64, 15.19], [-5.92, -6.65, 15.19], [-4.44, -11.42, 15.72], [-5.92, -7.13, 17.12], [-5.92, -8.91, 17.64], [-4.44, -11.9, 17.64], [-2.96, -10.68, 18.17], [-4.44, -6.4, 19.57], [-4.44, -8.18, 20.1], [-5.92, -11.16, 20.1], [-4.44, -9.95, 20.63], [-5.92, -11.64, 22.03], [-5.92, -7.44, 22.56], [-4.44, -10.43, 22.56], [-2.95, -9.22, 23.07], [-4.43, -10.92, 24.49], [-4.42, -6.69, 24.95], [-5.9, -9.7, 24.99], [-4.4, -8.48, 25.43], [-5.88, -10.11, 26.97], [-5.95, -11.92, 27.45], [-4.35, -8.86, 27.32], [-2.89, -7.78, 27.89], [-2.96, -10.1, 7.33], [-2.96, -11.87, 7.9], [-7.4, -9.09, 7.91], [-5.92, -7.72, 8.28], [-7.4, -9.34, 9.83], [-7.4, -11.11, 10.33], [-2.96, -8.1, 10.26], [-7.4, -6.92, 10.8], [-2.96, -8.6, 12.2], [-2.96, -10.37, 12.73], [-7.4, -7.39, 12.73], [-5.92, -6.17, 13.26], [-7.4, -7.87, 14.66], [-7.4, -9.64, 15.19], [-2.96, -6.65, 15.19], [-7.4, -11.42, 15.72], [-2.96, -7.13, 17.12], [-2.96, -8.91, 17.64], [-7.4, -11.9, 17.64], [-5.92, -10.68, 18.17], [-7.4, -6.4, 19.57], [-7.4, -8.18, 20.1], [-2.96, -11.16, 20.1], [-7.4, -9.95, 20.63], [-2.96, -11.64, 22.03], [-2.96, -7.44, 22.56], [-7.4, -10.43, 22.56], [-5.91, -9.22, 23.07], [-7.38, -10.91, 24.48], [-7.39, -6.7, 24.97], [-2.93, -9.72, 24.98], [-7.37, -8.48, 25.47], [-2.93, -10.17, 26.94], [-3.01, -11.95, 27.55], [-7.34, -8.84, 27.38], [-5.81, -7.7, 27.83], [-4.48, -5.05, 40.71], [-1.96, -5.19, 40.11], [-3.09, -2.88, 39.6], [-6.1, -3.59, 38.76], [-4.09, -5.19, 38.24], [-4.19, -1.99, 37.46], [-2.14, -3.56, 37.06], [-5.15, -4.38, 36.06], [-3.17, -6.0, 35.74], [-3.22, -2.81, 34.75], [-1.23, -4.42, 34.42], [-4.2, -5.17, 33.48], [-5.15, -2.82, 32.91], [-2.21, -3.51, 32.09], [-3.24, -1.2, 31.72], [-3.31, -5.99, 30.97], [-4.32, -3.72, 30.29], [-1.7, -4.26, 29.72], [-1.52, -1.07, 40.71], [-4.92, -1.21, 40.11], [-3.09, -10.85, 39.6], [-6.1, -11.56, 38.76], [-1.13, -1.21, 38.24], [-4.19, -9.96, 37.46], [-8.06, -11.52, 37.06], [-2.19, -0.39, 36.06], [-6.13, -2.01, 35.74], [-3.21, -10.8, 34.78], [-4.21, -0.47, 34.43], [-1.26, -1.26, 33.46], [-5.14, -10.84, 33.07], [-8.21, -11.55, 32.18], [-3.28, -9.21, 31.79], [-6.11, -1.93, 30.52], [-4.34, -11.53, 30.32], [-7.58, -11.63, 29.71], [-7.44, -9.03, 40.71], [-4.92, -9.17, 40.11], [-6.05, -6.87, 39.6], [-3.14, -7.57, 38.76], [-7.05, -9.17, 38.24], [-7.15, -5.97, 37.46], [-5.1, -7.54, 37.06], [-2.19, -8.36, 36.06], [-6.13, -9.98, 35.74], [-6.16, -6.78, 34.8], [-4.2, -8.44, 34.52], [-7.19, -9.23, 33.48], [-2.2, -6.81, 33.13], [-5.22, -7.59, 32.41], [-6.17, -5.26, 31.8], [-6.17, -9.87, 30.96], [-7.44, -7.68, 30.56], [-5.04, -7.59, 29.9]], "largest_force_eV_per_A": 0.051}, "run_times": ["structure search with the learned potential PET-MAD and D3 (198 atoms): 644 s on 16 vCPUs (Intel Xeon).", "r²SCAN+rVV10 potentials and edges of a bulk crystal in our DFT code (4 atoms): 4 s on 16 vCPUs (AMD EPYC).", "HSE06 band edges of a bulk crystal in our DFT code (4 atoms): 13 s on 16 vCPUs (Intel Xeon).", "r²SCAN+rVV10 relaxation of a slab in our DFT code, 3 runs (54 to 198 atoms): 76 to 1,306 s each on 16 vCPUs (AMD EPYC, Intel Xeon).", "r²SCAN+rVV10 single point of a slab in our DFT code (198 atoms): 401 s on 60 vCPUs (AMD EPYC).", "r²SCAN+rVV10 single point of a slab in our DFT code, 2 runs (54 to 144 atoms): 103 to 291 s each on 16 vCPUs (AMD EPYC)."]}